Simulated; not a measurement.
{"series": "Paramagnetic defects on a site of C in diamond, at the charge +2", "what_changes": "what is there (a small v is a vacancy)", "about": "These values are gathered from the members' own records, and the series may have further members that aren't given here. A pair of members is compared in the methods that have both. The methods disagree on it if two put it in opposite orders, each by more than any stated margin, and it's otherwise too close to tell if one is within that margin. Signs are counted likewise. A percentage is null where the mean size is within the margin. Agreement between methods doesn't show that they're right.", "quantities": [{"quantity": "the principal hyperfine coupling of ¹³C, for the shell and along the axis where it's largest in HSE06, in MHz", "methods_and_checks": ["These are calculated by DFT in VASP, in HSE06, a dielectric-dependent PBE0, r²SCAN and PBEsol, all at HSE06's static structure, with no spin–orbit coupling. Even in the hybrids, a small isotropic part can be off by tens of per cent or more for that reason, as each record's tests on radicals show. Each cell has one k-point. For the same spin density a coupling goes as 1/S. Against measured couplings, HSE06's median error in size was 7% for nuclei other than transition-metal guests' own, which passed our check, and 39% for those, which missed it: d³ and d⁵ ions were too small, and the d⁷ and d⁸ ions of Co, Ni and Cu too large."], "members": [{"member": "Ag_C, S = 1/2", "HSE06": 193.0, "DD-PBE0": 181.0, "r²SCAN": 228.0, "PBEsol": 142.0}, {"member": "Au_C, S = 1/2", "HSE06": 171.0, "DD-PBE0": 160.0, "r²SCAN": 203.0, "PBEsol": 127.0}, {"member": "Cl_C, S = 1/2", "HSE06": 275.0, "DD-PBE0": 261.0, "r²SCAN": 325.0, "PBEsol": 214.0}, {"member": "F_C, S = 1/2", "HSE06": 104.0, "DD-PBE0": 101.0, "r²SCAN": 172.0, "PBEsol": 80.5}, {"member": "Y_C, S = 3/2", "note": "another state is close", "HSE06": 86.2, "DD-PBE0": 80.7, "r²SCAN": 99.6, "PBEsol": 58.6}], "agreement": {"margin": 1.0, "all methods": {"on_each_member's_sign": {"agree": 5, "disagree": 0}, "on_each_pair's_order": {"agree": 10, "disagree": 0}}, "DD-PBE0 against HSE06": {"on_each_member's_sign": {"agree": 5, "disagree": 0}, "on_each_pair's_order": {"agree": 10, "disagree": 0}, "mean_difference": -9.1, "mean_absolute_difference_as_percent_of_the_mean_size": 5.5, "mean_absolute_difference_in_changes_between_members_as_percent_of_their_mean_size": 6.1}, "r²SCAN against HSE06": {"on_each_member's_sign": {"agree": 5, "disagree": 0}, "on_each_pair's_order": {"agree": 10, "disagree": 0}, "mean_difference": 39.7, "mean_absolute_difference_as_percent_of_the_mean_size": 23.9, "mean_absolute_difference_in_changes_between_members_as_percent_of_their_mean_size": 27.3}, "PBEsol against HSE06": {"on_each_member's_sign": {"agree": 5, "disagree": 0}, "on_each_pair's_order": {"agree": 10, "disagree": 0}, "mean_difference": -41.4, "mean_absolute_difference_as_percent_of_the_mean_size": 25.0, "mean_absolute_difference_in_changes_between_members_as_percent_of_their_mean_size": 21.1}}}]}